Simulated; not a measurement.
{"material": "Pnma CuSbS₂(001) on I4mm Pb₂ZrTiO₆(110) [perovskite (100)]", "family": "junctions of semiconductors and insulators", "design": {"substrate": "Pb2ZrTiO6", "film": "CuSbS2", "fit": 1}, "method": "One abrupt interface between two stoichiometric slabs in vacuum, at 0 K, with the film strained to the substrate. Indices are on the axes of each space group's standard setting. Each crystal was relaxed beforehand in r²SCAN+rVV10 in VASP. The learned potential PET-MAD ranked its faces and endings, and with D3 chose the arrangement, and but for magnetic metals and some other magnets set the film's thinning and inner displacements and each slab's far face, which DFT holds as they are. r²SCAN+rVV10 in our DFT code (PAW, 480 eV, dipole correction) relaxed up to 6 Å on each side of the interface, and the same atoms of each slab alone, for up to three pairs of endings. The values are those of the pair with the highest work of separation less the cost of its two cuts, which is the potential's less what the bare slabs gain in DFT. Band edges are those of the unstrained bulk crystals in HSE06, plus any spin–orbit shift, lined up by the atoms' potentials in each slab's middle, and followed to the interface along any field there. The spin–orbit shifts of Pb₂ZrTiO₆ are HSE06's own, on that build. They're how far the whole zone's edges move, against the mean potential, when the coupling is turned on. The spin–orbit shifts of CuSbS₂ are from r²SCAN in VASP. For CuSbS₂, VASP's first run ended with a residual of over 0.02 in its density, so the shifts are a second's, which left the kinetic energy's density unmixed.", "check_against_measurements": {"summary": "The valence offsets were compared with published measurements on 103 pairs, whatever face was measured, and the conduction offsets on 40, many of them derived from measured gaps. They were 0.91 and 0.93 eV off (root mean square). Half of the valence offsets were within 0.38 eV, but 19 missed by over 1 eV, and the worst by 3.9 eV. Sorted afterwards, those with a face that is said to be made neutral by a partly filled plane, or with a warning of a field, did no better than predicting no change, and those with a gap of over 6 eV were about 1.2 eV off. The work and the dipole are unchecked. About a fifth of the library was added after this comparison: most of its magnets, ordered alloys and semimetals, every crystal of over 24 atoms, and those with Pr, Nd or a noble gas.", "properties": {"valence offset": {"bar": "missed, with a mean error in a change of 0.92 eV, against a bar of 0.35 and 1.76 for predicting no change", "least_change_taken_as_resolved": "0.95 eV"}, "conduction offset": {"bar": "missed, with a mean error in a change of 0.70 eV, against a bar of 0.35 and 1.42 for predicting no change", "least_change_taken_as_resolved": "0.95 eV"}}}, "known_limit": "Our DFT code often warns that a k-mesh, which is shifted off Γ, lacks the crystal's symmetry. For 107 bulk crystals with that warning, the HSE06 gaps were within 0.1 eV of VASP's. Its effect on the slabs is untested.", "warnings": ["Pb₂ZrTiO₆ is a small ordered cell, which stands for a crystal whose mixed atoms are usually disordered. Its gap and band edges may differ from a random one's by a few tenths of an eV.", "Nothing tests how far the two crystals would react in time, or whether this interface could be grown. Other faces, endings or oxygen contents can give very different values."], "caution": "Some of these results are doubtful; see the notes after them.", "substrate": {"formula": "Pb2ZrTiO6", "space_group": "I4mm", "lattice_lengths_A": [5.683, 5.683, 8.287], "face": "(110)", "cells_in_the_ending": 1, "outer_planes_before_relaxing": "ZrTiO₄, Pb₂O₂ at 2.0 Å", "on_the_relaxed_bare_face": "each element's outermost atom lies at a depth of 0.0 Å for O, 0.2 Å for Zr, 0.3 Å for Ti and 1.6 Å for Pb", "hse06_gap_eV": 3.11, "r2scan_rvv10_gap_without_spin_orbit_coupling_eV": 2.58, "spin_orbit_coupling_included": true, "bare_ionisation_energy_eV": 6.0, "bare_electron_affinity_eV": 2.89}, "film": {"formula": "CuSbS2", "space_group": "Pnma", "lattice_lengths_A": [6.042, 3.769, 14.415], "face": "(001)", "cells_in_the_ending": 1, "outer_planes_before_relaxing": "Sb, S at 0.5 Å, CuS at 1.6 Å", "on_the_relaxed_bare_face": "each element's outermost atom lies at a depth of 0.0 Å for Sb, 0.4 Å for S and 1.5 Å for Cu", "note": "The lattice lengths are the unstrained crystal's, and the bare levels the strained film's.", "hse06_gap_eV": 1.6, "r2scan_rvv10_gap_without_spin_orbit_coupling_eV": 1.0, "spin_orbit_coupling_included": true, "bare_ionisation_energy_eV": 4.97, "bare_electron_affinity_eV": 3.37}, "fit": "3 cells of CuSbS₂(001) on 2 of Pb₂ZrTiO₆(110), with [100] along [1-11], in 66.6 Å² and 196 atoms; the film is strained by +2.4% and −4.8% in the plane and +0.4% along its normal", "values": {"valence_offset_eV": 1.52, "conduction_offset_eV": 0.01, "work_of_separation_J_per_m2": 0.73, "shortest_distance_across_A": 2.11, "interface_dipole_eV": 0.49, "alignment": "between types I and II, as the two conduction edges are nearly level"}, "standard_errors": {}, "definitions": {"valence_offset_eV": "The film's valence edge less the substrate's.", "conduction_offset_eV": "The film's conduction edge less the substrate's.", "work_of_separation_J_per_m2": "The energy to part the interface into two relaxed slabs, with the film still strained.", "shortest_distance_across_A": "The shortest distance between an atom of the substrate and one of the film.", "interface_dipole_eV": "How far joining raises the film's levels against the substrate's, from where a common vacuum level puts them."}, "search": ["the learned potential PET-MAD, with D3's dispersion, relaxed 64 placings of 4 pairs of endings, and has a work of separation of 0.74 J/m² for this one", "Pb₂ZrTiO₆ ends, before relaxing and in one cell of its face, in ZrTiO₄, Pb₂O₂ at 2.0 Å", "CuSbS₂ ends, before relaxing and in one cell of its face, in Sb, S at 0.5 Å, CuS at 1.6 Å", "Pb₂ZrTiO₆'s indices are on its ordered cell's axes, and its (110) is the (100) face of its parent perovskite"], "other_endings": ["in the same DFT with CuSbS₂ ending in CuS, S at 1.2 Å, Sb at 1.7 Å, which ranks 0.04 J/m² behind: valence offset +0.87 eV, conduction offset −0.65 eV, dipole +0.59 eV and work of separation 0.69 J/m², with a bare ionisation energy of 5.73 eV for CuSbS₂ and Cu–O nearest across (its joined cell's furthest atom, of Cu, moved 0.62 Å)", "in the same DFT with Pb₂ZrTiO₆ ending in Pb₂O₂, ZrTiO₄ at 2.1 Å and CuSbS₂ ending in CuS, S at 1.2 Å, Sb at 1.7 Å, which ranks 0.34 J/m² behind: valence offset +0.43 eV, conduction offset −1.09 eV, dipole +0.56 eV and work of separation 0.41 J/m², with a bare ionisation energy of 5.60 eV for Pb₂ZrTiO₆, a bare ionisation energy of 5.73 eV for CuSbS₂ and Cu–O nearest across (its joined cell's furthest atom, of Cu, moved 0.69 Å)"], "bonding": "shortest distance across 2.11 Å (Sb–O, the film's atom first); contacts within 1.17 times their covalent radii and 0.7 Å of both atoms' shortest: Sb–O 1.5 per nm² at 2.11 Å, S–Zr 4.5 per nm² at 2.73–3.19 Å, Sb–Ti 3.0 per nm² at 2.96–3.00 Å", "structure": {"cell_A": [[5.772, 0.0, 0.0], [-0.354, 11.539, 0.0], [0.0, 0.0, 60.48]], "symbols": "O Pb Pb O Zr Ti O O O O O Pb Pb O Zr Ti O O O O O Pb Pb O Zr Ti O O O O O Pb Pb O Zr Ti O O O O O Pb Pb O Zr Ti O O O O O Pb Pb O Zr Ti O O O O O Pb Pb O Zr Ti O O O O O Pb Pb O Zr Ti O O O O O Pb Pb O Zr Ti O O O O O Pb Pb O Zr Ti O O O O Sb S Cu S S Cu S Sb Sb S Cu S S Cu S Sb Sb S Cu S S Cu S Sb Sb S Cu S S Cu S Sb Sb S Cu S S Cu S Sb Sb S Cu S S Cu S Sb Sb S Cu S S Cu S Sb Sb S Cu S S Cu S Sb Sb S Cu S S Cu S Sb Sb S Cu S S Cu S Sb Sb S Cu S S Cu S Sb Sb S Cu S S Cu S Sb", "substrate_atoms": 100, "positions_from_the_learned_potential_A": [[4.8, 1.56, 6.55], [4.09, 3.87, 6.65], [1.29, 1.43, 6.57], [1.72, 3.7, 6.67], [4.5, 1.13, 8.54], [1.47, 4.09, 8.5], [3.43, 2.86, 8.6], [-0.03, 5.16, 8.44], [2.82, 5.53, 8.46], [0.63, 2.26, 8.64], [1.74, 3.92, 10.51], [1.43, 1.33, 10.66], [4.18, 4.1, 10.6], [4.72, 1.11, 10.63], [1.51, 4.14, 12.59], [4.49, 1.24, 12.59], [0.11, 5.5, 12.59], [3.18, 2.52, 12.59], [0.28, 2.45, 12.59], [3.16, 5.42, 12.59], [4.69, 1.05, 14.54], [4.25, 4.28, 14.6], [1.45, 1.39, 14.6], [1.72, 3.93, 14.65], [4.48, 1.25, 16.6], [1.52, 4.12, 16.6], [3.08, 2.61, 16.6], [0.2, 5.4, 16.6], [3.07, 5.33, 16.6], [0.36, 2.53, 16.6], [1.72, 3.93, 18.55], [1.45, 1.39, 18.61], [4.25, 4.28, 18.61], [4.69, 1.05, 18.67], [1.55, 4.12, 20.58], [4.45, 1.22, 20.62], [0.05, 5.4, 20.69], [3.19, 2.53, 20.61], [0.31, 2.41, 20.57], [3.12, 5.45, 20.64], [4.74, 1.24, 22.68], [4.49, 4.4, 22.52], [1.36, 1.18, 22.4], [1.5, 3.76, 22.66], [4.37, 1.32, 24.68], [1.62, 4.08, 24.41], [3.0, 2.71, 24.76], [0.16, 5.41, 24.4], [2.91, 5.45, 24.41], [0.35, 2.6, 25.14], [4.63, 7.33, 6.55], [3.92, 9.64, 6.65], [1.12, 7.2, 6.57], [1.54, 9.47, 6.67], [4.32, 6.9, 8.54], [1.29, 9.86, 8.5], [3.26, 8.63, 8.6], [-0.2, 10.93, 8.44], [2.64, 11.3, 8.46], [0.45, 8.03, 8.64], [1.57, 9.69, 10.51], [1.26, 7.1, 10.66], [4.01, 9.87, 10.6], [4.54, 6.88, 10.63], [1.33, 9.91, 12.59], [4.32, 7.01, 12.59], [-0.07, 11.27, 12.59], [3.0, 8.28, 12.59], [0.1, 8.22, 12.59], [2.98, 11.19, 12.59], [4.51, 6.82, 14.54], [4.07, 10.05, 14.6], [1.27, 7.16, 14.6], [1.54, 9.7, 14.65], [4.31, 7.02, 16.6], [1.34, 9.89, 16.6], [2.9, 8.38, 16.6], [0.03, 11.17, 16.6], [2.9, 11.1, 16.6], [0.18, 8.3, 16.6], [1.54, 9.7, 18.55], [1.27, 7.16, 18.61], [4.07, 10.05, 18.61], [4.51, 6.82, 18.67], [1.36, 9.85, 20.61], [4.33, 7.07, 20.65], [-0.02, 11.29, 20.69], [3.02, 8.33, 20.61], [0.09, 8.23, 20.57], [2.96, 11.25, 20.6], [4.43, 6.86, 22.62], [4.21, 9.83, 23.03], [1.46, 7.07, 22.93], [1.51, 9.84, 22.68], [4.38, 6.93, 24.72], [1.39, 9.95, 24.48], [2.92, 8.34, 24.45], [0.07, 11.18, 24.7], [2.87, 11.15, 24.66], [0.11, 8.35, 24.48], [3.54, 10.81, 53.93], [0.09, 10.82, 53.55], [0.98, 1.23, 52.49], [3.22, 1.2, 52.36], [0.37, 1.22, 50.29], [3.88, 1.22, 50.19], [2.95, 10.82, 49.14], [0.56, 10.87, 48.66], [4.12, 1.14, 46.82], [1.74, 1.18, 46.34], [0.8, 10.78, 45.27], [4.32, 10.79, 45.18], [1.43, 10.79, 43.07], [3.68, 10.78, 42.98], [4.63, 1.18, 41.9], [1.24, 1.14, 41.43], [3.45, 10.86, 39.59], [0.06, 10.82, 39.11], [1.0, 1.22, 38.03], [3.25, 1.22, 37.95], [0.37, 1.22, 35.83], [3.88, 1.22, 35.75], [2.95, 10.82, 34.67], [0.56, 10.87, 34.19], [4.12, 1.14, 32.35], [1.74, 1.18, 31.87], [0.77, 10.77, 30.87], [4.3, 10.78, 30.71], [1.46, 10.92, 28.74], [3.68, 10.75, 28.41], [4.65, 1.16, 27.4], [1.23, 1.44, 26.68], [3.78, 3.12, 53.93], [0.33, 3.13, 53.55], [0.86, 5.07, 52.49], [3.1, 5.05, 52.36], [0.25, 5.07, 50.29], [3.76, 5.07, 50.19], [3.18, 3.13, 49.14], [0.79, 3.18, 48.66], [4.01, 4.99, 46.82], [1.62, 5.02, 46.34], [1.03, 3.08, 45.27], [4.55, 3.09, 45.18], [1.67, 3.09, 43.07], [3.92, 3.09, 42.98], [4.51, 5.03, 41.9], [1.12, 4.99, 41.43], [3.68, 3.17, 39.59], [0.3, 3.13, 39.11], [0.88, 5.07, 38.03], [3.13, 5.06, 37.95], [0.25, 5.07, 35.83], [3.76, 5.07, 35.75], [3.18, 3.13, 34.67], [0.79, 3.18, 34.19], [4.01, 4.99, 32.35], [1.62, 5.02, 31.87], [1.0, 3.07, 30.82], [4.51, 3.11, 30.66], [1.67, 3.16, 28.62], [3.92, 3.13, 28.32], [4.48, 5.17, 27.33], [1.08, 5.12, 27.23], [3.66, 6.96, 53.93], [0.21, 6.98, 53.55], [0.74, 8.92, 52.49], [2.98, 8.89, 52.36], [0.13, 8.92, 50.29], [3.65, 8.91, 50.19], [3.06, 6.98, 49.14], [0.68, 7.02, 48.66], [3.89, 8.83, 46.82], [1.5, 8.87, 46.34], [0.92, 6.93, 45.27], [4.44, 6.94, 45.18], [1.55, 6.94, 43.07], [3.8, 6.94, 42.98], [4.39, 8.87, 41.9], [1.0, 8.83, 41.43], [3.57, 7.02, 39.59], [0.18, 6.98, 39.11], [0.76, 8.91, 38.03], [3.02, 8.91, 37.95], [0.13, 8.91, 35.83], [3.65, 8.91, 35.75], [3.06, 6.98, 34.67], [0.68, 7.02, 34.19], [3.89, 8.83, 32.35], [1.5, 8.87, 31.87], [0.92, 6.92, 30.88], [4.44, 6.93, 30.74], [1.62, 7.04, 28.74], [3.86, 6.97, 28.56], [4.41, 8.82, 27.39], [1.0, 9.08, 27.31]], "relaxed_positions_A": [[4.8, 1.56, 6.55], [4.09, 3.87, 6.65], [1.29, 1.43, 6.57], [1.72, 3.7, 6.67], [4.5, 1.13, 8.54], [1.47, 4.09, 8.5], [3.43, 2.86, 8.6], [-0.03, 5.16, 8.44], [2.82, 5.53, 8.46], [0.63, 2.26, 8.64], [1.74, 3.92, 10.51], [1.43, 1.33, 10.66], [4.18, 4.1, 10.6], [4.72, 1.11, 10.63], [1.51, 4.14, 12.59], [4.49, 1.24, 12.59], [0.11, 5.5, 12.59], [3.18, 2.52, 12.59], [0.28, 2.45, 12.59], [3.16, 5.42, 12.59], [4.69, 1.05, 14.54], [4.25, 4.28, 14.6], [1.45, 1.39, 14.6], [1.72, 3.93, 14.65], [4.48, 1.25, 16.6], [1.52, 4.12, 16.6], [3.08, 2.61, 16.6], [0.2, 5.4, 16.6], [3.07, 5.33, 16.6], [0.36, 2.53, 16.6], [1.72, 3.93, 18.55], [1.45, 1.39, 18.61], [4.25, 4.28, 18.61], [4.69, 1.05, 18.67], [1.54, 4.14, 20.58], [4.47, 1.22, 20.62], [0.06, 5.43, 20.68], [3.18, 2.51, 20.61], [0.3, 2.42, 20.54], [3.12, 5.45, 20.63], [4.77, 1.22, 22.68], [4.49, 4.4, 22.57], [1.39, 1.21, 22.41], [1.46, 3.74, 22.65], [4.37, 1.32, 24.68], [1.62, 4.1, 24.41], [3.01, 2.72, 24.71], [0.16, 5.42, 24.38], [2.91, 5.45, 24.36], [0.37, 2.6, 25.13], [4.63, 7.33, 6.55], [3.92, 9.64, 6.65], [1.12, 7.2, 6.57], [1.54, 9.47, 6.67], [4.32, 6.9, 8.54], [1.29, 9.86, 8.5], [3.26, 8.63, 8.6], [-0.2, 10.93, 8.44], [2.64, 11.3, 8.46], [0.45, 8.03, 8.64], [1.57, 9.69, 10.51], [1.26, 7.1, 10.66], [4.01, 9.87, 10.6], [4.54, 6.88, 10.63], [1.33, 9.91, 12.59], [4.32, 7.01, 12.59], [-0.07, 11.27, 12.59], [3.0, 8.28, 12.59], [0.1, 8.22, 12.59], [2.98, 11.19, 12.59], [4.51, 6.82, 14.54], [4.07, 10.05, 14.6], [1.27, 7.16, 14.6], [1.54, 9.7, 14.65], [4.31, 7.02, 16.6], [1.34, 9.89, 16.6], [2.9, 8.38, 16.6], [0.03, 11.17, 16.6], [2.9, 11.1, 16.6], [0.18, 8.3, 16.6], [1.54, 9.7, 18.55], [1.27, 7.16, 18.61], [4.07, 10.05, 18.61], [4.51, 6.82, 18.67], [1.36, 9.87, 20.6], [4.33, 7.06, 20.66], [-0.01, 11.3, 20.67], [3.02, 8.33, 20.62], [0.08, 8.24, 20.56], [2.98, 11.24, 20.61], [4.45, 6.88, 22.61], [4.17, 9.84, 22.96], [1.42, 7.07, 22.89], [1.49, 9.86, 22.68], [4.36, 6.96, 24.73], [1.39, 9.94, 24.5], [2.91, 8.34, 24.44], [0.12, 11.22, 24.79], [2.9, 11.13, 24.64], [0.1, 8.36, 24.47], [3.53, 10.8, 53.95], [0.08, 10.81, 53.56], [0.96, 1.22, 52.5], [3.21, 1.19, 52.38], [0.35, 1.22, 50.3], [3.87, 1.22, 50.2], [2.93, 10.82, 49.15], [0.54, 10.86, 48.67], [4.11, 1.13, 46.83], [1.72, 1.17, 46.36], [0.78, 10.77, 45.28], [4.3, 10.78, 45.19], [1.42, 10.78, 43.08], [3.67, 10.78, 43.0], [4.61, 1.17, 41.92], [1.22, 1.13, 41.44], [3.43, 10.86, 39.6], [0.05, 10.81, 39.12], [0.98, 1.21, 38.04], [3.24, 1.21, 37.96], [0.35, 1.21, 35.85], [3.87, 1.21, 35.76], [2.93, 10.82, 34.68], [0.54, 10.86, 34.2], [4.11, 1.13, 32.36], [1.72, 1.17, 31.89], [0.76, 10.76, 30.85], [4.29, 10.77, 30.71], [1.48, 10.86, 28.72], [3.71, 10.7, 28.41], [4.67, 1.15, 27.39], [1.22, 1.38, 26.63], [3.76, 3.11, 53.95], [0.32, 3.12, 53.56], [0.84, 5.07, 52.5], [3.09, 5.04, 52.38], [0.24, 5.06, 50.3], [3.75, 5.06, 50.2], [3.17, 3.12, 49.15], [0.78, 3.17, 48.67], [3.99, 4.98, 46.83], [1.61, 5.02, 46.36], [1.02, 3.08, 45.28], [4.54, 3.09, 45.19], [1.65, 3.09, 43.08], [3.91, 3.08, 43.0], [4.49, 5.02, 41.92], [1.11, 4.98, 41.44], [3.67, 3.16, 39.6], [0.28, 3.12, 39.12], [0.87, 5.06, 38.04], [3.12, 5.06, 37.96], [0.23, 5.06, 35.85], [3.75, 5.06, 35.76], [3.17, 3.12, 34.68], [0.78, 3.17, 34.2], [3.99, 4.98, 32.36], [1.61, 5.02, 31.89], [1.01, 3.07, 30.79], [4.52, 3.1, 30.67], [1.68, 3.15, 28.6], [3.93, 3.12, 28.35], [4.47, 5.16, 27.29], [1.08, 5.09, 27.2], [3.65, 6.96, 53.95], [0.2, 6.97, 53.56], [0.73, 8.91, 52.5], [2.97, 8.89, 52.38], [0.12, 8.91, 50.3], [3.63, 8.91, 50.2], [3.05, 6.97, 49.15], [0.66, 7.02, 48.67], [3.87, 8.83, 46.83], [1.49, 8.86, 46.36], [0.9, 6.92, 45.28], [4.42, 6.93, 45.19], [1.54, 6.93, 43.08], [3.79, 6.93, 43.0], [4.38, 8.87, 41.92], [0.99, 8.83, 41.44], [3.55, 7.01, 39.6], [0.17, 6.97, 39.12], [0.75, 8.91, 38.04], [3.0, 8.9, 37.96], [0.12, 8.91, 35.85], [3.63, 8.91, 35.76], [3.05, 6.97, 34.68], [0.66, 7.02, 34.2], [3.87, 8.83, 32.36], [1.49, 8.86, 31.89], [0.92, 6.92, 30.85], [4.44, 6.92, 30.75], [1.63, 7.0, 28.71], [3.86, 6.92, 28.59], [4.39, 8.76, 27.36], [1.0, 9.04, 27.28]], "largest_force_eV_per_A": 0.073}, "notes_on_the_results": {"warnings": ["The comparison with measurements had no search of the whole zone, and took every spin–orbit shift from r²SCAN, so it doesn't test how the edges of Pb₂ZrTiO₆ are found here."]}, "run_times": ["structure search with the learned potential PET-MAD and D3 (196 atoms): 511 s on 16 vCPUs (Intel Xeon).", "r²SCAN+rVV10 potentials and edges of a bulk crystal in our DFT code, 2 runs (10 to 16 atoms): 7 s each on 16 vCPUs (AMD EPYC).", "HSE06 band edges of a bulk crystal in our DFT code, 2 runs (10 to 16 atoms): 11 to 39 s each on 16 vCPUs (AMD EPYC, Intel Xeon).", "r²SCAN+rVV10 relaxation of a slab in our DFT code, 7 runs (96 to 196 atoms): 87 to 2,777 s each on 16 vCPUs (AMD EPYC, Intel Xeon).", "r²SCAN+rVV10 single point of a slab in our DFT code, 7 runs (96 to 196 atoms): 44 to 674 s each on 16 vCPUs (AMD EPYC, Intel Xeon).", "HSE06 band edges of Pb₂ZrTiO₆, at listed points and over the zone, in our DFT code (10 atoms): 21 s on 16 vCPUs (AMD EPYC).", "HSE06 band edges of Pb₂ZrTiO₆ over the zone, without and with spin–orbit coupling, each started from r²SCAN, in our DFT code (10 atoms): 351 s on 16 vCPUs (Intel Xeon).", "HSE06 band edges of CuSbS₂, at listed points and over the zone, in our DFT code (16 atoms): 25 s on 16 vCPUs (AMD EPYC)."]}